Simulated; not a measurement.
{"material": "R-3m KBiS₂(11-20) on P6₃mc MgTe(10-10)", "family": "junctions of semiconductors and insulators", "design": {"substrate": "MgTe", "film": "KBiS2", "fit": 1}, "method": "One abrupt interface between two stoichiometric slabs in vacuum, at 0 K, with the film strained to the substrate. Indices are on the axes of each space group's standard setting. Each crystal was relaxed beforehand in r²SCAN+rVV10 in VASP. The learned potential PET-MAD ranked its faces and endings, and with D3 chose the arrangement, and but for magnetic metals and some other magnets set the film's thinning and inner displacements and each slab's far face, which DFT holds as they are. r²SCAN+rVV10 in our DFT code (PAW, 480 eV, dipole correction) relaxed up to 6 Å on each side of the interface, and the same atoms of each slab alone, for up to three pairs of endings. The values are those of the pair with the highest work of separation less the cost of its two cuts, which is the potential's less what the bare slabs gain in DFT. Band edges are those of the unstrained bulk crystals in HSE06, plus any spin–orbit shift, lined up by the atoms' potentials in each slab's middle, and followed to the interface along any field there. The spin–orbit shifts of KBiS₂ are HSE06's own, on that build. They're how far the whole zone's edges move, against the mean potential, when the coupling is turned on. The spin–orbit shifts of MgTe are from r²SCAN in VASP.", "check_against_measurements": {"summary": "The valence offsets were compared with published measurements on 103 pairs, whatever face was measured, and the conduction offsets on 40, many of them derived from measured gaps. They were 0.91 and 0.93 eV off (root mean square). Half of the valence offsets were within 0.38 eV, but 19 missed by over 1 eV, and the worst by 3.9 eV. Sorted afterwards, those with a face that is said to be made neutral by a partly filled plane, or with a warning of a field, did no better than predicting no change, and those with a gap of over 6 eV were about 1.2 eV off. The work and the dipole are unchecked. About a fifth of the library was added after this comparison: most of its magnets, ordered alloys and semimetals, every crystal of over 24 atoms, and those with Pr, Nd or a noble gas.", "properties": {"valence offset": {"bar": "missed, with a mean error in a change of 0.92 eV, against a bar of 0.35 and 1.76 for predicting no change", "least_change_taken_as_resolved": "0.95 eV"}, "conduction offset": {"bar": "missed, with a mean error in a change of 0.70 eV, against a bar of 0.35 and 1.42 for predicting no change", "least_change_taken_as_resolved": "0.95 eV"}}}, "known_limit": "Our DFT code often warns that a k-mesh, which is shifted off Γ, lacks the crystal's symmetry. For 107 bulk crystals with that warning, the HSE06 gaps were within 0.1 eV of VASP's. Its effect on the slabs is untested.", "warnings": ["Nothing tests how far the two crystals would react in time, or whether this interface could be grown. Other faces, endings or oxygen contents can give very different values."], "caution": "Some of these results are doubtful; see the notes after them.", "substrate": {"formula": "MgTe", "space_group": "P6_3mc", "lattice_lengths_A": [4.554, 4.554, 7.436], "face": "(10-10)", "cells_in_the_ending": 1, "outer_planes_before_relaxing": "MgTe, MgTe at 1.3 Å", "on_the_relaxed_bare_face": "each element's outermost atom lies at a depth of 0.0 Å for Te and 0.9 Å for Mg", "hse06_gap_eV": 3.11, "r2scan_rvv10_gap_without_spin_orbit_coupling_eV": 3.15, "spin_orbit_coupling_included": true, "bare_ionisation_energy_eV": 6.27, "bare_electron_affinity_eV": 3.16}, "film": {"formula": "KBiS2", "space_group": "R-3m", "lattice_lengths_A": [4.108, 4.108, 22.064], "face": "(11-20)", "cells_in_the_ending": 1, "outer_planes_before_relaxing": "KBiS₂, KBiS₂ at 2.1 Å", "on_the_relaxed_bare_face": "each element's outermost atom lies at a depth of 0.0 Å for K, 0.3 Å for S and 0.5 Å for Bi", "note": "The lattice lengths are the unstrained crystal's, and the bare levels the strained film's.", "hse06_gap_eV": 1.55, "r2scan_rvv10_gap_without_spin_orbit_coupling_eV": 1.78, "spin_orbit_coupling_included": true, "bare_ionisation_energy_eV": 5.12, "bare_electron_affinity_eV": 3.58}, "fit": "2 cells of KBiS₂(11-20) on 3 of MgTe(10-10), with [2-201] along [1-21-3], in 101.6 Å² and 132 atoms; the film is strained by +1.1% and −4.0% in the plane and +1.0% along its normal", "values": {"valence_offset_eV": -0.26, "conduction_offset_eV": -1.83, "work_of_separation_J_per_m2": 0.5, "shortest_distance_across_A": 2.45, "interface_dipole_eV": -1.42, "alignment": "staggered (type II), with the lower conduction edge in KBiS₂ and the higher valence edge in MgTe"}, "standard_errors": {}, "definitions": {"valence_offset_eV": "The film's valence edge less the substrate's.", "conduction_offset_eV": "The film's conduction edge less the substrate's.", "work_of_separation_J_per_m2": "The energy to part the interface into two relaxed slabs, with the film still strained.", "shortest_distance_across_A": "The shortest distance between an atom of the substrate and one of the film.", "interface_dipole_eV": "How far joining raises the film's levels against the substrate's, from where a common vacuum level puts them."}, "search": ["the learned potential PET-MAD, with D3's dispersion, relaxed 32 placings, and has a work of separation of 0.52 J/m² for this one", "MgTe ends, before relaxing and in one cell of its face, in MgTe, MgTe at 1.3 Å", "KBiS₂ ends, before relaxing and in one cell of its face, in KBiS₂, KBiS₂ at 2.1 Å"], "other_endings": [], "bonding": "shortest distance across 2.45 Å (S–Mg, the film's atom first); contacts within 1.17 times their covalent radii and 0.7 Å of both atoms' shortest: S–Mg 2.0 per nm² at 2.45 Å, K–Te 3.0 per nm² at 3.39–3.80 Å, K–Mg 1.0 per nm² at 3.89 Å", "structure": {"cell_A": [[4.554, 7.436, 0.0], [-9.109, 7.436, 0.0], [0.0, 0.0, 50.4]], "symbols": "Mg Te Mg Te Mg Te Mg Te Mg Te Mg Te Mg Te Mg Te Mg Te Mg Te Mg Te Mg Te Mg Te Mg Te Mg Te Mg Te Mg Te Mg Te Mg Te Mg Te Mg Te Mg Te Mg Te Mg Te Mg Te Mg Te Mg Te Mg Te Mg Te Mg Te K Bi S S K Bi S S K Bi S S K Bi S S K Bi S S K Bi S S K Bi S S K Bi S S K Bi S S K Bi S S K Bi S S K Bi S S K Bi S S K Bi S S K Bi S S K Bi S S K Bi S S K Bi S S", "substrate_atoms": 60, "positions_from_the_learned_potential_A": [[0.0, 6.94, 7.61], [-4.56, 4.42, 6.75], [-2.28, 11.19, 8.17], [-2.27, 8.32, 8.31], [-2.28, 7.42, 10.97], [-2.28, 12.07, 10.88], [-4.55, 11.17, 12.22], [-4.55, 8.38, 12.22], [-0.0, 7.46, 14.85], [-4.55, 4.66, 14.85], [-2.28, 11.17, 16.17], [-2.28, 8.38, 16.17], [-2.28, 7.46, 18.8], [-2.28, 12.1, 18.8], [-4.59, 11.22, 20.06], [-4.54, 8.46, 19.92], [0.04, 7.41, 22.88], [-4.55, 4.62, 22.65], [-2.37, 10.79, 23.11], [-2.43, 8.22, 23.95], [-4.55, 6.94, 7.61], [-4.56, 11.86, 6.75], [2.28, 3.75, 8.17], [-6.83, 8.32, 8.31], [-6.83, 7.42, 10.97], [2.28, 4.64, 10.88], [0.0, 3.74, 12.22], [0.0, 0.95, 12.22], [-4.55, 7.46, 14.85], [-4.55, 12.1, 14.85], [2.28, 3.74, 16.17], [-6.83, 8.38, 16.17], [-6.83, 7.46, 18.8], [2.28, 4.66, 18.8], [0.01, 3.83, 20.33], [-0.01, 1.04, 20.04], [-4.62, 7.42, 22.45], [-4.66, 12.14, 22.66], [-6.54, 10.85, 24.34], [-6.78, 8.18, 23.84], [-4.55, 14.38, 7.61], [-0.0, 4.42, 6.75], [-2.28, 3.75, 8.17], [2.28, 8.32, 8.31], [2.28, 7.42, 10.97], [-2.28, 4.64, 10.88], [-4.55, 3.74, 12.22], [0.0, 8.38, 12.22], [-0.0, 0.02, 14.85], [-0.0, 4.66, 14.85], [-2.28, 3.74, 16.17], [2.28, 8.38, 16.17], [2.28, 7.46, 18.8], [-2.28, 4.66, 18.8], [0.03, 11.08, 20.03], [-0.0, 8.3, 20.18], [-0.03, 0.11, 22.66], [0.07, 4.58, 23.14], [-2.47, 3.74, 24.31], [2.34, 8.4, 24.14], [-5.32, 6.47, 43.65], [-3.06, 10.21, 43.18], [-0.77, 8.61, 43.32], [-5.32, 11.78, 43.32], [-4.19, 13.92, 41.33], [0.36, 10.19, 41.54], [-4.13, 8.61, 41.46], [-1.96, 11.79, 41.45], [-5.32, 6.48, 39.31], [-3.05, 10.2, 39.13], [-0.77, 8.58, 39.17], [-5.32, 11.81, 39.17], [-4.19, 13.92, 37.18], [0.37, 10.2, 37.18], [-4.16, 8.6, 37.18], [-1.93, 11.8, 37.18], [-5.32, 6.48, 35.11], [-3.05, 10.2, 35.11], [-0.75, 8.6, 35.11], [-5.35, 11.8, 35.11], [-4.19, 13.92, 33.03], [0.37, 10.2, 33.03], [-4.16, 8.6, 33.03], [-1.93, 11.8, 33.03], [-5.42, 6.46, 30.82], [-3.07, 10.23, 31.05], [-0.7, 8.66, 30.89], [-5.3, 11.82, 31.06], [-4.51, 13.56, 28.64], [0.39, 10.24, 28.78], [-4.13, 8.55, 28.75], [-2.03, 11.76, 28.7], [1.09, 6.23, 26.42], [-2.93, 9.97, 26.96], [-0.72, 8.62, 27.06], [-5.68, 11.55, 26.52], [1.51, 6.47, 43.65], [-0.78, 2.77, 43.18], [-7.6, 8.61, 43.32], [-3.05, 4.34, 43.32], [-1.91, 6.48, 41.33], [-6.47, 10.19, 41.54], [2.7, 8.61, 41.46], [0.31, 4.35, 41.45], [1.51, 6.48, 39.31], [-0.77, 2.76, 39.13], [-7.6, 8.58, 39.17], [-3.05, 4.37, 39.17], [-1.91, 6.48, 37.18], [-6.46, 10.2, 37.18], [2.67, 8.6, 37.18], [0.34, 4.36, 37.18], [1.51, 6.48, 35.11], [-0.77, 2.76, 35.11], [-7.58, 8.6, 35.11], [-3.07, 4.36, 35.11], [-1.91, 6.48, 33.03], [-6.46, 10.2, 33.03], [2.67, 8.6, 33.03], [0.34, 4.36, 33.03], [1.49, 6.44, 30.93], [-0.77, 2.75, 31.07], [-7.61, 8.61, 31.03], [-3.05, 4.42, 31.06], [-1.93, 6.39, 28.87], [-6.5, 10.11, 28.73], [2.59, 8.54, 28.8], [0.28, 4.22, 28.8], [-5.22, 6.48, 26.36], [-0.69, 2.46, 27.02], [-7.65, 8.34, 27.28], [-2.86, 4.36, 26.64]], "relaxed_positions_A": [[0.0, 6.94, 7.61], [-4.56, 4.42, 6.75], [-2.28, 11.19, 8.17], [-2.27, 8.32, 8.31], [-2.28, 7.42, 10.97], [-2.28, 12.07, 10.88], [-4.55, 11.17, 12.22], [-4.55, 8.38, 12.22], [0.0, 7.46, 14.85], [-4.55, 4.66, 14.85], [-2.28, 11.17, 16.17], [-2.28, 8.38, 16.17], [-2.28, 7.46, 18.8], [-2.28, 12.1, 18.8], [-4.59, 11.23, 20.07], [-4.54, 8.46, 19.93], [0.05, 7.42, 22.89], [-4.55, 4.62, 22.67], [-2.36, 10.76, 23.07], [-2.44, 8.21, 23.99], [-4.55, 6.94, 7.61], [-4.56, 11.86, 6.75], [2.28, 3.75, 8.17], [-6.83, 8.32, 8.31], [-6.83, 7.42, 10.97], [2.28, 4.64, 10.88], [0.0, 3.74, 12.22], [0.0, 0.95, 12.22], [-4.55, 7.46, 14.85], [-4.55, 12.1, 14.85], [2.28, 3.74, 16.17], [-6.83, 8.38, 16.17], [-6.83, 7.46, 18.8], [2.28, 4.66, 18.8], [0.01, 3.83, 20.32], [-0.02, 1.03, 20.05], [-4.62, 7.43, 22.45], [-4.65, 12.15, 22.68], [-6.53, 10.86, 24.34], [-6.78, 8.2, 23.83], [-4.55, 14.38, 7.61], [-0.0, 4.42, 6.75], [-2.28, 3.75, 8.17], [2.28, 8.32, 8.31], [2.28, 7.42, 10.97], [-2.28, 4.64, 10.88], [-4.55, 3.74, 12.22], [0.0, 8.38, 12.22], [0.0, 0.02, 14.85], [0.0, 4.66, 14.85], [-2.28, 3.74, 16.17], [2.28, 8.38, 16.17], [2.28, 7.46, 18.8], [-2.28, 4.66, 18.8], [0.03, 11.09, 20.04], [-0.0, 8.3, 20.2], [-0.02, 0.11, 22.67], [0.07, 4.59, 23.16], [-2.48, 3.75, 24.32], [2.36, 8.4, 24.18], [-5.32, 6.47, 43.63], [-3.05, 10.2, 43.16], [-0.76, 8.6, 43.3], [-5.32, 11.77, 43.3], [-4.18, 13.91, 41.3], [0.37, 10.18, 41.52], [-4.13, 8.6, 41.43], [-1.96, 11.78, 41.43], [-5.31, 6.47, 39.29], [-3.04, 10.19, 39.11], [-0.76, 8.58, 39.15], [-5.31, 11.8, 39.14], [-4.18, 13.91, 37.16], [0.38, 10.19, 37.16], [-4.15, 8.59, 37.16], [-1.93, 11.79, 37.16], [-5.32, 6.47, 35.08], [-3.04, 10.19, 35.08], [-0.74, 8.59, 35.08], [-5.34, 11.79, 35.08], [-4.18, 13.91, 33.01], [0.38, 10.19, 33.01], [-4.15, 8.59, 33.01], [-1.93, 11.79, 33.01], [-5.4, 6.46, 30.81], [-3.06, 10.23, 31.03], [-0.69, 8.65, 30.9], [-5.31, 11.81, 31.05], [-4.51, 13.57, 28.65], [0.39, 10.24, 28.77], [-4.13, 8.53, 28.72], [-2.02, 11.76, 28.7], [1.08, 6.22, 26.45], [-2.93, 9.98, 26.94], [-0.73, 8.63, 27.06], [-5.69, 11.54, 26.54], [1.52, 6.47, 43.63], [-0.77, 2.76, 43.16], [-7.59, 8.6, 43.3], [-3.04, 4.34, 43.3], [-1.9, 6.47, 41.3], [-6.46, 10.18, 41.52], [2.71, 8.6, 41.43], [0.32, 4.34, 41.43], [1.52, 6.47, 39.29], [-0.77, 2.76, 39.11], [-7.59, 8.58, 39.15], [-3.04, 4.37, 39.14], [-1.9, 6.47, 37.16], [-6.46, 10.19, 37.16], [2.68, 8.59, 37.16], [0.35, 4.35, 37.16], [1.51, 6.47, 35.08], [-0.76, 2.75, 35.08], [-7.57, 8.59, 35.08], [-3.06, 4.35, 35.08], [-1.9, 6.47, 33.01], [-6.46, 10.19, 33.01], [2.68, 8.59, 33.01], [0.35, 4.35, 33.01], [1.49, 6.44, 30.91], [-0.76, 2.75, 31.04], [-7.6, 8.6, 31.03], [-3.04, 4.41, 31.07], [-1.93, 6.39, 28.85], [-6.51, 10.11, 28.72], [2.58, 8.53, 28.8], [0.28, 4.22, 28.8], [-5.26, 6.45, 26.35], [-0.7, 2.44, 27.0], [-7.66, 8.34, 27.28], [-2.87, 4.35, 26.65]], "largest_force_eV_per_A": 0.041}, "notes_on_the_results": {"warnings": ["The comparison with measurements had no search of the whole zone, and took every spin–orbit shift from r²SCAN, so it doesn't test how the edges of KBiS₂ are found here."]}, "run_times": ["structure search with the learned potential PET-MAD and D3 (132 atoms): 177 s on 16 vCPUs (AMD EPYC).", "r²SCAN+rVV10 potentials and edges of a bulk crystal in our DFT code, 2 runs (4 atoms): 5 to 13 s each on 16 vCPUs (AMD EPYC).", "HSE06 band edges of a bulk crystal in our DFT code, 2 runs (4 atoms): 7 to 11 s each on 16 vCPUs (AMD EPYC).", "r²SCAN+rVV10 relaxation of a slab in our DFT code, 3 runs (60 to 132 atoms): 40 to 272 s each on 16 vCPUs (Intel Xeon).", "r²SCAN+rVV10 single point of a slab in our DFT code, 3 runs (60 to 132 atoms): 45 to 228 s each on 16 vCPUs (Intel Xeon).", "HSE06 band edges of MgTe, at listed points and over the zone, in our DFT code (4 atoms): 7 s on 16 vCPUs (Intel Xeon).", "HSE06 band edges of KBiS₂, at listed points and over the zone, in our DFT code (4 atoms): 15 s on 16 vCPUs (AMD EPYC).", "HSE06 band edges of KBiS₂ over the zone, without and with spin–orbit coupling, each started from r²SCAN, in our DFT code (4 atoms): 42 s on 16 vCPUs (Intel Xeon)."]}